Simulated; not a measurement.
{"reaction": "SiH(CH3)3 + O → SiH(CH2)(CH3)2 + OH", "what": "Abstraction in the gas: O takes H from C.", "about": "One reaction of two uncharged molecules in the gas. The first is a precursor for atomic layer or chemical vapour deposition, a fragment of one or the product of its earlier exchanges, and the other a co-reactant, etchant, by-product or radical that it may meet. Such reactions run where doses overlap, and are only analogues of those on a surface. The reaction was listed by rule, so the same pair may react faster in another way, and its molecules may never have been made. Each is taken as a monomer, though some, such as BH3 and many of Al's, dimerise. Formulas show which atoms are joined, and no multiple bonds.", "method": {"program": "PySCF 2.15.1, in Gaussian basis sets with density fitting. Elements beyond Kr have scalar-relativistic core potentials, and lighter ones no relativity.", "search": "The learned potential OrbMol-v2 searched each molecule's shapes, conformers and spins. It sought the path from random guesses with the bonds half made, and by drawing the free molecules together, and followed each saddle down on both sides. Isomers of one complex are taken to interconvert freely.", "structures": "The lowest few forms of each molecule and the lowest path's saddles were relaxed in ωB97X-D3(BJ), in def2-TZVP with def2-SVP on C and H. So were that path's intermediates, and the reactants' complex and the deepest one where the potential binds them by over 34 kJ/mol, in one whole spin. That functional also gave the harmonic vibrations (by finite differences), the dipoles, the Mayer bond orders and the Hirshfeld charges, whose free atoms are spherical, spin-restricted Hartree–Fock ones.", "energies": "Single points on those structures in def2-TZVPD, with no counterpoise correction. ωB97M-V is the main method, and each molecule has the spin that is lowest in it. Open shells are unrestricted, and so is a singlet saddle, pair's complex or molecule with a partly filled d shell, where ωB97X-D3(BJ) finds that lower. Those states were tested for stability only in that functional, from which the others start. The d⁰ molecules of Cr, Ru and Os were tested too, unless a doubt says otherwise, but are taken as open shells only where all four functionals prefer that by 8 kJ/mol or more, since exact exchange favours it. Other singlet molecules are restricted and untested. r²SCAN has no exact exchange, and usually puts barriers too low. Spin–orbit coupling is left out, but for the levels of free O, OH and halogen atoms, which are from separate first-order PBE0 runs in our DFT code.", "CCSD(T)": "On restricted Hartree–Fock orbitals with a frozen core, in def2-TZVPP, plus MP2's change on going to def2-QZVPP. It isn't extrapolated to a complete basis. Transition metals' outer s and p shells, and the d shells of Ga to Br and In to I, are correlated in these valence bases with no counterpoise correction, which overbinds their saddles and complexes (by up to 26 kJ/mol, or 39%, in a few tests in MP2).", "thermal_terms": "Ideal gases at 1 bar, of rigid rotors with unscaled harmonic vibrations, each in one conformer. The entropy of modes under about 100 cm⁻¹ is damped by Grimme's formula. All the methods share these terms.", "rates": "Transition-state theory from the free reactants over each saddle, with Eckart's tunnelling. That is in series with their meeting, as hard spheres 5 Å across, and with the products' parting, by detailed balance with such a meeting (or for a single product, with its falling apart at kT/h). They're forward rates, in the limit of high pressure, with any complex in a steady state. An error of 10 kJ/mol changes one eightfold at 300 °C. The shared entropies' error can be tenfold too, and isn't in the spread."}, "known_errors": ["Against measurements on small molecules, ωB97M-V missed three of our five marks. Its reaction enthalpies are off by 7 kJ/mol on average (8%) in 27 cases with no transition metal, which passed, and by 20 (24%) in 14 with one, which missed. Its 16 rates of abstraction are off threefold on average, which passed. Its 12 other rates are off twentyfold, and their changes between like cases by 106%, which missed. The worst are its only two of transition metals: Ti(NMe2)4 with NH3 is ten million times too slow, for no known reason, and Fe(CO)4 with H2, which changes spin, 20,000 times too fast. Its 20 activation energies are off by 7 kJ/mol (42%), which missed. In that order CCSD(T), which lacks that Ti case, is off by 6%, 16%, elevenfold, eightfold and 21%. Four more cases have no calculated rate. Nearly all the rates are of silanes and germanes, and none is of Mo, W, Ru, Rh or Ir, nor of an exchange between centres, a silylation, an addition to an oxo or a transfer of O.", "In 47 random cases with a rate, most of them small, a separate search from other random starts gave one over ten times higher in 1 (2%), by 300,000 times, and over ten times lower in 2.", "DFT refines only the potential's lowest saddle for a stage, unless that fails. "], "molecules": {"SiH(CH3)3": {"spin": "singlet", "reacting_bonds": ["C–H 1.10 Å, order 0.93"], "charges_e": ["C -0.24"], "dipole_D": 0.64, "symmetry_number": 3}, "O": {"spin": "triplet", "dipole_D": 0.0, "symmetry_number": 1}, "SiH(CH2)(CH3)2": {"spin": "doublet", "dipole_D": 0.62, "symmetry_number": 1}, "OH": {"spin": "doublet", "reacting_bonds": ["O–H 0.98 Å, order 0.99"], "charges_e": ["O -0.17"], "dipole_D": 1.75, "symmetry_number": 1}}, "reaction_enthalpy_at_298_K_kJ_mol": {"ωB97M-V": -5.7, "PW6B95-D3(BJ)": -4.5, "PBE0-D3(BJ)": -11.7, "r²SCAN-D4": -29.8, "CCSD(T)": -2.7, "range": "27.1 kJ/mol, 249% of their mean size", "signs": "agree"}, "of_which_zero_point_kJ_mol": -14.2, "reaction_entropy_at_298_K_J_mol_K": 41.0, "ωB97M-V_reaction_free_energy_at_1_bar_kJ_mol": {"100 °C": -20.8, "200 °C": -24.8, "300 °C": -28.9, "400 °C": -33.0}, "paths": [{"whole_spin": "triplet", "tries": 176, "path": "The lowest found. A lower one may exist.", "stages": [{"saddle_between": "the reactants' complex and the products' complex, by descents on the potential, whose saddle is like this one", "imaginary_mode_cm-1": "1526i", "enthalpy_over_the_free_reactants_at_298_K_kJ_mol": {"ωB97M-V": 16.5, "PW6B95-D3(BJ)": 7.3, "PBE0-D3(BJ)": -1.3, "r²SCAN-D4": -22.6, "CCSD(T)": 29.6, "range": "52.2 kJ/mol, 338% of their mean size", "signs": "differ"}, "of_which_zero_point_kJ_mol": -15.7, "entropy_at_298_K_J_mol_K": -109.5, "parting": ["C–H 1.29 Å, order 0.56"], "forming": ["O–H 1.24 Å, order 0.48"], "charge_on_the_first_reactants_atoms_e": 0.13, "spin_on_them": 0.55, "structure_Å": "C 0.00 0.00 0.00; H -1.08 -0.19 -0.07; H 0.16 0.80 0.74; H 0.49 -0.91 0.37; Si 0.67 0.48 -1.67; H 2.13 0.78 -1.57; C 0.39 -0.87 -2.94; H 0.89 -1.80 -2.63; H -0.69 -1.07 -3.04; H 0.78 -0.58 -3.92; C -0.19 2.05 -2.25; H -1.42 1.68 -2.31; H 0.01 2.39 -3.28; H -0.22 2.90 -1.55; O -2.60 1.31 -2.36"}], "lowest_complexes_found": [{"what": "the reactants' complex", "enthalpy_over_the_free_reactants_at_298_K_kJ_mol": {"ωB97M-V": -6.2, "PW6B95-D3(BJ)": -9.1, "PBE0-D3(BJ)": -9.3, "r²SCAN-D4": -14.9, "range": "8.7 kJ/mol, 88% of their mean size", "signs": "agree"}, "entropy_at_298_K_J_mol_K": -88.5, "parting": ["C–H 1.10 Å, order 0.93"], "forming": ["O–H 3.04 Å, order 0.00"], "charge_on_the_first_reactants_atoms_e": 0.01, "spin_on_them": 0.09}]}], "rates": {"°C": [100, 200, 300, 400], "log10_rate_constant_cm3_per_molecule_and_s": {"ωB97M-V": [-13.9, -13.5, -13.2, -12.9], "PW6B95-D3(BJ)": [-12.7, -12.5, -12.3, -12.2], "PBE0-D3(BJ)": [-11.9, -11.9, -11.8, -11.7], "r²SCAN-D4": [-9.4, -9.7, -9.9, -10.1], "CCSD(T)": [-15.6, -14.9, -14.3, -13.9], "range": [6.2, 5.2, 4.4, 3.8]}, "ωB97M-V_log10_chance_per_collision": [-4.7, -4.3, -4.0, -3.8], "ωB97M-V_limited_at_300_°C_by": "a saddle", "ωB97M-V_tunnelling_factor_at_the_highest_saddle": [4.2, 2.5, 1.9, 1.6]}, "run_times": ["search over shapes, conformers and spins, with the learned potential OrbMol-v2, 3 runs (2 to 14 atoms): 9 to 17 s each on 4 vCPUs (Intel Xeon).", "ωB97X-D3(BJ) relaxations and vibrations, and single points in four functionals, in PySCF, 4 runs (1 to 14 atoms): 5 to 467 s each on 4 vCPUs (AMD EPYC).", "search for a reaction's path, with the learned potential OrbMol-v2, 2 runs (15 atoms): 224 to 287 s each on 16 vCPUs (AMD EPYC).", "ωB97X-D3(BJ) saddle search and vibrations, and single points in four functionals, in PySCF (15 atoms): 730 s on 8 vCPUs (AMD EPYC).", "ωB97X-D3(BJ) relaxation of a complex, its vibrations, and single points in four functionals, in PySCF (15 atoms): 736 s on 8 vCPUs (AMD EPYC).", "CCSD(T) in a triple-zeta basis, and MP2 in that and a quadruple-zeta one, in PySCF, 2 runs (13 to 15 atoms): 1,046 to 4,985 s each on 16 vCPUs (AMD EPYC).", "CCSD(T) in a triple-zeta basis, and MP2 in that and a quadruple-zeta one, in PySCF (14 atoms): 525 s on 8 vCPUs (Intel Xeon).", "CCSD(T) in a triple-zeta basis, and MP2 in that and a quadruple-zeta one, in PySCF, 2 runs (1 to 2 atoms): 5 s each on 4 vCPUs (AMD EPYC)."]}